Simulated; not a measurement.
{"property": "local vibrational modes of a defect", "host": "diamond", "formula": "C", "defect": "As on a site of C paired with O on a site of C", "symbol": "As_C–O_C", "charge": "+1", "space_group_of_the_host": "Fd-3m", "series": ["Local modes of O on a site of C paired with another defect, in diamond", "Local modes of As_C–O_C in diamond, by charge", "Local modes of As_C–O_C(+1) across hosts"], "method": "Every value is calculated by DFT, and not measured, in the plane-wave PAW program VASP 6.6.1, and is in the meta-GGA r²SCAN unless it's under another method's name. The cell has 96 sites, on the lattice of r²SCAN in our DFT code, with one mean-value k-point, a cutoff of 500 eV and the PAW files As_GW, C_GW_new and O_GW_new. Its charge has a uniform background, and its forces no correction for that. Each run began with a rough one in PBEsol, from neutral atoms, whose mismatch in charge can set off a BRMIX warning there. The form and spin that it starts from were the lowest at this charge in HSE06, in a search of many sites, shapes and spins in our DFT code, on an earlier build, in which this charge is stable for some Fermi levels. That leaves out states whose carrier spreads into the host's bands. Such a search misses a lower form in about 4% of cases. r²SCAN relaxed that start, and moved the light atom (O#1) by ±0.02 Å along three axes. The other force constants began as the perfect supercell's in r²SCAN, with guessed springs for new bonds. Those that a local mode needs were then calculated, by further moves along it, until at least 95% of it lay along calculated moves. That analysis is by our own code. To compare methods, the screened hybrid HSE06 and the GGAs PBEsol and RPBE were each set to relax the defect in that cell, and to move one light atom there along its stiffest axis. All keep that one lattice. Each method's own would change its values. There is no dispersion term, spin–orbit coupling, temperature or zero-point expansion of the lattice.", "lab_check": "For modes of heavier atoms, r²SCAN passed a check against 45 measured lines in semiconductors, with none in an oxide. It found no mode for one. Its harmonic values of the rest were 2.0% off on average and 9% at worst, and its changes between defects in one host were 8% off, with the right sign in 269 of the 270 that were over 3%. HSE06 was about 2% off, and PBEsol and RPBE 3 to 4% too low. Over both H and heavier atoms, 45 isotope shifts were 4.6% off. Most of the measured lines were read in abstracts, reviews and tables, and no mode in a gap of the host's bands was among them.", "known_error": "In 95 defects in oxides, nitrides and other crystals with wide gaps, a cell of about twice this size changed local modes by 0.5% on average and 2.6% at most, but for one that relaxed otherwise. A 2×2×2 k-mesh changed those of about 120 defects by 0.2% on average and 3% at most. Harder PAW files at 950 eV changed 115 defects' modes by 0.5% on average and 7% at most. Moving every atom changed three defects' by at most 0.2%. A mode near a band's edge can count as local in one cell and not in another, and one can be missed if it's weakly localised, above all in a gap, or if it lies mostly on a displaced neighbour. Under 1,000 cm⁻¹ HSE06's values, which come from its forces, are now and then rough. ", "definitions": "A local mode here lies outside the perfect crystal's phonon bands (over 1% above their top, or in a gap and 2.5% clear of them), and has at least 30% of its kinetic energy on the light atoms and their neighbours. The defect's other atoms may have modes of their own, which are given apart, and only where they were calculated and lie over 2% above the bands. The point group is that of the atoms within about 3 Å of the defect, to 0.05 Å. Modes that it makes degenerate are given as one, at their mean, since the cell's shape and its k-points can split them, and can lower the point group too. Wavenumbers are harmonic unless they're called anharmonic, and are for each element's commonest isotope. Whether a mode shows in infrared absorption or Raman scattering isn't calculated. A light atom's force constants and own wavenumbers are with every other atom held, along its three principal axes, and aren't lines of a spectrum. Its quartiles are those of the wavenumbers among which its kinetic energy along that axis is shared once all atoms move. Inside the host's bands these are rough, since they rest mostly on the perfect crystal's force constants, and are no sharp lines. A small v is a vacancy.", "structure_in_r²SCAN": {"shape": "One As lies 0.31 Å from a 4-fold site of C, with 1 O at 1.76 Å and 4 C at 1.78 to 2.21 Å. One O lies 0.62 Å from a 4-fold site of C, with 2 C at 1.42 Å and 1 As at 1.76 Å. Those two atoms are 1.76 Å apart.", "point_group": "Cs", "atoms_Å": {"O#1": "0.000 0.000 0.000", "C#2": "0.970 -0.489 -0.907", "C#3": "-0.912 -0.479 0.977", "As#4": "-0.627 1.526 -0.625"}, "largest_force_left_eV/Å": 0.007}, "electrons_in_r²SCAN": {"net_spin_μB": 0, "least_gap_within_one_spin_at_the_k_point_eV": 3.43, "energies_of_other_net_spins_above_it_unrelaxed_eV": {"2 μB": 2.95}}, "top_of_the_host's_phonon_bands_in_r²SCAN": "1349 cm⁻¹, from the force constants of a perfect cell of 216 sites.", "local_modes": "In r²SCAN none was found about O#1, whose motion is shared among the host's own modes, or only weakly localised.", "light_atoms_in_r²SCAN": [{"atom": "O#1", "neighbours_Å": {"C#2": 1.415, "C#3": 1.42, "As#4": 1.764}, "principal_axes": [{"axis": "-0.24 0.97 -0.08", "force_constant_eV/Å²": 45.0, "own_wavenumber_cm⁻¹": 875, "quartiles_cm⁻¹": [730, 870, 990]}, {"axis": "0.68 0.11 -0.73", "force_constant_eV/Å²": 40.4, "own_wavenumber_cm⁻¹": 828, "quartiles_cm⁻¹": [470, 790, 1060]}, {"axis": "-0.70 -0.23 -0.68", "force_constant_eV/Å²": 14.2, "own_wavenumber_cm⁻¹": 491, "quartiles_cm⁻¹": [410, 410, 410]}]}], "own_wavenumber_of_O#1_along_its_stiffest_axis": {"by_method_cm⁻¹": {"r²SCAN": 875, "HSE06": 885, "PBEsol": 838, "RPBE": 850}, "methods'_range_as_%_of_their_mean": 5.5}, "bonds_by_method_Å": {"mean from O#1 to C#2 and C#3": {"r²SCAN": 1.418, "HSE06": 1.41, "PBEsol": 1.413, "RPBE": 1.42}}, "host_crystal": {"primitive_cell_Å": ["0.0000 1.7799 -1.7799", "-1.7799 -1.7799 0.0000", "0.0000 1.7799 1.7799"], "supercell_matrices": {"96 sites": [[2, 4, 4], [0, 4, 1], [-2, 0, 3]]}}, "run_times": ["r²SCAN relaxation, force constants and local modes, in VASP, in the small cell (96 atoms): 910 s on 16 vCPUs (Intel Xeon).", "HSE06 relaxation and displacements, in VASP, in the small cell (96 atoms): 822 s on 16 vCPUs (AMD EPYC).", "PBEsol relaxation and displacements, in VASP, in the small cell (96 atoms): 193 s on 16 vCPUs (AMD EPYC).", "RPBE relaxation and displacements, in VASP, in the small cell (96 atoms): 299 s on 16 vCPUs (AMD EPYC).", "r²SCAN single point at another spin, in VASP, in the small cell (96 atoms): 87 s on 16 vCPUs (Intel Xeon)."]}